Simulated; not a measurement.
{"formula": "Sc3TiRu4", "space_group": "P4/mmm", "property": "Bader charges", "method": {"name": "r²SCAN, with Bader's analysis of the density", "program": "our DFT code", "known_error": "In our tests on over 100 crystals, our DFT code's and VASP's mean charges of an element differed by 0.01 e in the median, and by about 0.3 e at most, in perchlorates, where our DFT code's match a calculation with all the electrons."}, "notes": ["Sites are numbered by element in the order of the structure's list, and are given only where an element's atoms differ by 0.05 e or more.", "A Bader charge is not an oxidation state: in a salt it's usually smaller, and in an alloy it also counts how the atoms share the space.", "Our own script averages the atoms' charges, and gives any maximum of the density on a bond between two like atoms of a non-metal or metalloid to those atoms.", "Electrons between the atoms, as in an electride, count as an atom's unless the density has a maximum there."], "structure": {"cell": {"a": 3.15, "c": 12.717}, "sites": [["Sc", "1a", 0, 0, 0], ["Sc", "2g", 0, 0, 0.2525], ["Ti", "1b", 0, 0, 0.5], ["Ru", "2h", 0.5, 0.5, 0.1273], ["Ru", "2h", 0.5, 0.5, 0.3847]], "relaxed_in": "r²SCAN", "starting_structure": "a guess, made by putting other elements into another crystal's structure, and relaxing or resizing it with learned potentials"}, "values": {"mean_charges_e": {"Sc": 1.47, "Ti": 1.42, "Ru": -1.46}, "charges_of_unlike_sites_e": {"Ru1": -1.5, "Ru2": -1.42}, "mean_basin_volumes_Å3": {"Sc": 9.9, "Ti": 9.5, "Ru": 21.7}}, "ground_state": {"method": "r²SCAN", "program": "our DFT code", "energy_above_hull_meV_per_atom": 4, "magnetic_order": "none"}, "run_times": {"this_property": ["Our DFT code, r²SCAN single point with Bader charges (8 atoms, 676 k-points): 18 s on 4 vCPUs (AMD EPYC)."]}}